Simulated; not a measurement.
{"formula": "YPSe4", "space_group": "P2_1/c", "property": "electric field gradients and quadrupole couplings", "method": {"name": "r²SCAN+rVV10", "program": "dft", "known_error": "In our tests on 74 crystals, 83 quadrupole couplings of various elements lay typically 10% from the measured ones, and within 25% four times in five, though small ones can be far off."}, "notes": ["The gradients are for atoms at rest. Vzz is the tensor's principal value of largest size. A site's number counts its element's sites in the structure's order.", "The remaining notes are on the crystal's structure and ground state.", "The gap in r²SCAN+rVV10 is typically 20 to 30% too narrow, by our tests."], "caution": "Some of these results are doubtful; see the notes after them.", "values": {"sites": {"Y": {"Vzz_1e21_V_per_m2": -2.91, "asymmetry": 0.36}, "P": {"Vzz_1e21_V_per_m2": -1.41, "asymmetry": 0.82, "Vzz_axis": "towards a neighbouring Se"}, "Se1": {"Vzz_1e21_V_per_m2": 41.8, "asymmetry": 0.07}, "Se2": {"Vzz_1e21_V_per_m2": 44.0, "asymmetry": 0.04}, "Se3": {"Vzz_1e21_V_per_m2": 42.0, "asymmetry": 0.11}, "Se4": {"Vzz_1e21_V_per_m2": 46.0, "asymmetry": 0.12}}}, "structure": {"cell": {"a": 8.605, "b": 6.787, "c": 13.19, "beta": 122.5}, "sites": [["Y", "4e", 0.0602, 0.1738, 0.1663], ["P", "4e", 0.2044, 0.227, 0.4665], ["Se", "4e", 0.0903, 0.7383, 0.5917], ["Se", "4e", 0.2442, 0.5515, 0.8943], ["Se", "4e", 0.2607, 0.0494, 0.8676], ["Se", "4e", 0.3817, 0.2513, 0.66]], "relaxed_in": "r²SCAN+rVV10", "starting_structure": "a guess, made by putting other elements into another crystal's structure, and relaxing or resizing it with learned potentials"}, "ground_state": {"method": "r²SCAN+rVV10", "program": "dft", "energy_above_hull_meV_per_atom": 0, "magnetic_order": "none"}, "notes_on_the_results": {"notes": ["By Löwdin's projections, P's p orbital along the axis of Vzz holds 1.00 electrons, and the two across it 0.98 each on average. These counts move charge from anions to cations, so they compare only between sites with like neighbours, and to about 0.03 electron. In our tests an imbalance of under 0.2 electron followed the gradient poorly.", "Where the asymmetry is near 1, Vzz's sign and axis say little."]}, "run_times": {"this_property": ["r²SCAN+rVV10 single point with electric field gradients (24 atoms, 60 k-points): 24 s on 16 vCPUs (AMD EPYC).", "r²SCAN+rVV10 single point (24 atoms, 60 k-points): 25 s on 16 vCPUs (AMD EPYC).", "Together these used 13 vCPU-minutes."]}}